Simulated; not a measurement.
{"material": "P-3m1 GeSb₄Te₇(0001) on R-3m Bi₂Te₃(0001)", "family": "junctions of semiconductors and insulators", "design": {"substrate": "Bi2Te3", "film": "GeSb4Te7", "fit": 1}, "method": "Our DFT code. r²SCAN+rVV10 with PAW at 480 eV and a dipole correction, on two stoichiometric slabs that meet at one interface, in vacuum. A metal's slab is about 12 Å thick, and another's about 18 to 22 Å, or less in the densest crystals. The learned potential PET-MAD, with D3, thins the strained film, relaxes each slab's far face, and searches the placings of a few stored endings. It moves a magnetic metal, and some other magnets, only as a whole, and those thin as a usual metal does. For up to three pairs of endings, DFT then relaxes up to 6 Å on each side of the interface, with the rest of the film rigid, and the same atoms of each slab alone. The values are those of the pair with the highest work of separation less the cost of its two cuts, which is the potential's less what the bare slabs gain in DFT. Band edges are the unstrained bulk crystals' in HSE06, plus spin–orbit shifts from r²SCAN in VASP where an element is as heavy as Cu (in a magnet, only with Se, Br, Te or I). They are lined up by the atoms' potentials in each slab's middle, and followed to the interface along any field there. Where a metal's carriers enter r²SCAN's own bands, they are read just behind the relaxed atoms. The crystals were relaxed once beforehand in VASP's r²SCAN+rVV10, and PET-MAD ranked their faces.", "check_against_measurements": {"summary": "The valence offsets were compared with published measurements on 103 pairs, whatever face was measured, and the conduction offsets on 40, many of them derived from measured gaps. They were 0.91 and 0.93 eV off (root mean square). Half of the valence offsets were within 0.38 eV, but 19 missed by over 1 eV, and the worst by 3.9 eV. Sorted afterwards, those with a face that is said to be made neutral by a partly filled plane, or with a warning of a field, did no better than predicting no change, and those with a gap of over 6 eV were about 1.2 eV off. The work and the dipole are unchecked. About a fifth of the library was added after this comparison: most of its magnets, ordered alloys and semimetals, every crystal of over 24 atoms, and those with Pr, Nd or a noble gas.", "properties": {"valence offset": {"bar": "missed, with a mean error in a change of 0.92 eV, against a bar of 0.35 and 1.76 for predicting no change", "least_change_taken_as_resolved": "0.95 eV"}, "conduction offset": {"bar": "missed, with a mean error in a change of 0.70 eV, against a bar of 0.35 and 1.42 for predicting no change", "least_change_taken_as_resolved": "0.95 eV"}}}, "known_limit": "Our DFT code often warns that a k-mesh, which is shifted off Γ, lacks the crystal's symmetry. For 107 bulk crystals with that warning, the HSE06 gaps were within 0.1 eV of VASP's. Its effect on the slabs is untested.", "no_result": "The band edges of bulk GeSb₄Te₇ couldn't be calculated, so no DFT was run on the interface. The electrons did not reach self-consistency.", "run_times": ["structure search with the learned potential PET-MAD and D3 (27 atoms): 75 s on 16 vCPUs (Intel Xeon).", "r²SCAN+rVV10 potentials and edges of a bulk crystal in our DFT code, 2 runs (5 to 12 atoms): 7 to 17 s each on 16 vCPUs (AMD EPYC).", "HSE06 band edges of a bulk crystal in our DFT code, 2 runs (5 to 12 atoms): 10 to 36 s each on 16 vCPUs (AMD EPYC)."]}